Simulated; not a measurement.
{"series": "Pairs of O on a site of C with a defect on a site of C in 4H-SiC, at the charge +1", "what_changes": "the partner", "about": "These values are gathered from the members' own records, and the series may have further members that aren't given here. A pair of members is compared in the methods that have both. The methods disagree on it if two put it in opposite orders, each by more than any stated margin, and it's otherwise too close to tell if one is within that margin. Signs are counted likewise. A percentage is null where the mean size is within the margin. Agreement between methods doesn't show that they're right.", "quantities": [{"quantity": "the relaxation volume with the Fermi level tied to the conduction band's edge, in Å³", "methods_and_checks": ["Plane-wave PAW DFT, from supercells' stresses, with each method on its own lattice. Against measurements, and as a share of their mean size, HSE06 missed the volumes of 12 dopants in Si, Ge, GaAs and diamond by 20% on average, the pressure shifts of 16 levels in Si, Ge, GaAs and InP by 19%, and the traceless dipoles of 6 defects in Si and diamond by 26%, with every clear sign right. Most of those levels' shifts are largely the band's own. No other host was checked, and so no oxide or nitride."], "members": [{"member": "B on a site of C", "HSE06": 4.1, "DD-r²SCAN": 4.2, "r²SCAN": 4.3}, {"member": "N on a site of C", "HSE06": 1.1, "DD-r²SCAN": 1.2, "r²SCAN": 1.3}, {"member": "P on a site of C", "HSE06": 13.3, "DD-r²SCAN": 13.6, "r²SCAN": 13.8}, {"member": "S on a site of C", "HSE06": 11.6, "DD-r²SCAN": 12.0, "r²SCAN": 12.2}, {"member": "a vacancy of C", "HSE06": -2.1, "DD-r²SCAN": -1.8, "r²SCAN": -1.7}], "agreement": {"margin": 0.7, "all methods": {"on_each_member's_sign": {"agree": 5, "disagree": 0}, "on_each_pair's_order": {"agree": 10, "disagree": 0}}, "DD-r²SCAN against HSE06": {"on_each_member's_sign": {"agree": 5, "disagree": 0}, "on_each_pair's_order": {"agree": 10, "disagree": 0}, "mean_difference": 0.24, "mean_absolute_difference_as_percent_of_the_mean_size": 3.7, "mean_absolute_difference_in_changes_between_members_as_percent_of_their_mean_size": 1.9}, "r²SCAN against HSE06": {"on_each_member's_sign": {"agree": 5, "disagree": 0}, "on_each_pair's_order": {"agree": 10, "disagree": 0}, "mean_difference": 0.38, "mean_absolute_difference_as_percent_of_the_mean_size": 5.9, "mean_absolute_difference_in_changes_between_members_as_percent_of_their_mean_size": 2.7}}}]}